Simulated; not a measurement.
{"property": "nucleation of a metal on a surface: a small cluster, flat against heaped", "metal": "Mo", "atoms": 5, "substrate": "α-cristobalite SiO₂(101) with 4.9 Cl per nm²", "series": ["Mo clusters on α-cristobalite SiO₂(101) with 4.9 Cl per nm², by the number of atoms", "Clusters of 5 atoms on α-cristobalite SiO₂(101) with 4.9 Cl per nm², by the metal", "Clusters of 5 Mo atoms, by the substrate"], "slab": "The slab was cut from the bulk crystal, with two sheets of tetrahedra. Its lowest layers are held at the bulk's places, and their cut bonds are capped with H. Its top was annealed with the learned potential PET-MAD-S 1.6, and r²SCAN+rVV10 then chose among several forms. Its cell has 104 atoms.", "method": "Plane-wave PAW DFT, with a dipole correction, a 2×2 k-mesh and 0.03 eV of Gaussian smearing, from which the energies are extrapolated to none. r²SCAN+rVV10 (cutoff 570 eV) chose the structures. PBEsol (510 eV) and rev-vdW-DF2 (510 eV) relaxed those again wherever they give a value, with no wider search. All are on r²SCAN+rVV10's lattice. In the DFT code each final energy had a search for lower electronic states with collinear spins, which doesn't try every magnetic order. There is no spin–orbit, zero-point or thermal term, and no vibrations were calculated. The free atom is in each method's lowest state, which needn't be the real atom's.", "search": "The learned potentials PET-MAD-S v1.6.0 and PET-OMat-S v1.0.0 (with D3) and a third one relaxed 490 random, grown and altered starts, and any that split or came within 4.3 Å of its periodic image was dropped. r²SCAN+rVV10 at 450 eV on a 1×1 k-mesh shifted off Γ began to relax 22 of their low structures, and went on with 10, of which 3 had the full settings. A potential also chose some of the relaxations' steps, but every structure here ends on DFT's own forces (at most 0.06 eV/Å, or 0.08 in the other relaxed methods).", "definitions": "A cluster is heaped if an atom sits on top of others, or stands over 1.2 Å above one and clearly further from the slab, so an upright one counts. Any other is called flat, and can be tilted, puckered or even three-dimensional. Either may be a saddle. One under which a bond of the slab has parted counts apart, as reacted. Reactions, alloying and defects weren't searched for. But for their difference, the energies are of the lower of flat and heaped, and a positive binding is a gain.", "known_errors": "This method missed our own marks against measurements. In r²SCAN+rVV10, dimers' binding on metals had a median error of 47% (0.09 eV; always guessing the measured median gives 34%), too strong in 6 of 14, with the right sign in 10 of 11 changes over 0.1 eV. Lone atoms' binding, nearly all on metals, had a median error of 26% (0.53 eV; always guessing the measured median gives 15%), too strong in 21 of 26, with the right sign in 48 of 62 changes over 0.1 eV. Whether the flat cluster of six is the lower gave the observed wetting in 50 of 59 pairs, and wrongly said 'wets' in 9 and 'does not wet' in 0, while guessing that metals alone are wetted gets 50. No nitride, silica or passivated face was among these. A search of twice the effort from another seed, on 25 random pairs of this sort, ended over 0.1 eV lower for 8 of 129 structures and as much higher for 1 (by at most 1.2 eV, or 11% of that one's binding against free atoms). It found 6 forms that the first hadn't, and missed 3. With a denser mesh (and a metal one layer thicker) or a wider sheet, the binding per atom of 12 clusters of four against free atoms moved by at most 0.09 eV (2%). Heaped less flat moved by at most 0.11 eV (10% of its mean size), but for one case whose new search missed the lowest heap, by 2.0 eV.", "doubts": ["Some of these results are doubtful; see the notes after them."], "energies_eV": {"binding per atom, against lone adatoms": {"r²SCAN+rVV10": 2.26, "PBEsol": 3.58, "rev-vdW-DF2": 3.22}, "binding of the last atom, against a lone adatom": {"r²SCAN+rVV10": 2.74, "PBEsol": 4.0, "rev-vdW-DF2": 3.65}, "energy per atom over the bulk metal": {"r²SCAN+rVV10": 3.49, "PBEsol": 3.43, "rev-vdW-DF2": 3.3}, "binding per atom, against free atoms": {"r²SCAN+rVV10": 2.5, "PBEsol": 3.69, "rev-vdW-DF2": 3.46}, "binding against two clusters, of 3 and 2 atoms": {"r²SCAN+rVV10": 4.53, "PBEsol": 5.39, "rev-vdW-DF2": 4.79}}, "agreement_on_the_sign": {"binding per atom, against lone adatoms": "all 3 methods agree"}, "forms_not_found": {"flat": "Of the flat structures that r²SCAN+rVV10 followed, 4 became heaped and 2 reacted with the surface."}, "reacted_over_the_lowest_intact_in_r²SCAN+rVV10_eV": -3.28, "structures_in_r²SCAN+rVV10": {"surface_cell_ang": [[12.86, 0.0], [-2.05, 12.69]], "heaped": {"shape": "three-dimensional", "raised_atoms": 2, "distances_between_neighbours_ang": [2.22, 2.24, 2.28, 2.31, 2.33, 2.59, 2.69, 2.82, 2.89], "each_atom's_nearest_in_the_slab_ang": ["Cl 4.48", "Cl 2.74", "Cl 2.73", "O 2.51, Cl 2.62", "Cl 4.01"], "heights_over_the_clean_slab's_highest_atom_but_H_ang": [2.94, 1.76, 0.92, 0.48, 2.09], "largest_move_of_a_slab_atom_but_H_ang": 0.43, "bader_charge_e": 0.22, "atoms'_Hirshfeld_moments_muB": [0.5, -0.5, -0.3, 0.0, 0.3], "moment_of_the_cell_muB": 0.0, "highest_filled_and_lowest_empty_level_on_the_mesh_from_the_vacuum_eV": [-3.23, -2.42], "binding_within_the_cluster_lifted_off_and_frozen_eV": 10.92, "binding_of_that_frozen_cluster_to_the_slab_eV": 1.58, "distance_to_its_periodic_image_ang": 9.7, "atoms_from_its_middle_ang": ["Mo 0.08 -0.74 1.31", "Mo 1.30 0.85 0.12", "Mo 0.53 -1.58 -0.72", "Mo -1.12 -0.07 -1.16", "Mo -0.78 1.55 0.45"], "nearest_slab_atoms_ang": ["O -1.88 0.46 -3.49", "Cl -3.51 -1.02 -1.64", "Cl 0.27 -4.17 -1.58", "Cl 2.16 1.93 -2.25", "Si -3.25 -0.40 -3.57", "O 1.85 -2.68 -3.53"]}, "reacted": {"shape": "three-dimensional", "distances_between_neighbours_ang": [2.22, 2.28, 2.32, 2.37, 2.44, 2.5, 2.61, 2.89, 2.9], "each_atom's_nearest_in_the_slab_ang": ["O 2.42", "Cl 2.56", "O 2.51, Cl 2.87, Si 2.89", "Cl 2.78", "Cl 2.49, Si 2.50"], "heights_over_the_clean_slab's_highest_atom_but_H_ang": [0.0, 2.05, 0.13, 1.02, 0.17], "slab_bonds_parted": {"Cl–Si": 1}, "largest_move_of_a_slab_atom_but_H_ang": 3.18, "bader_charge_e": 1.46, "atoms'_Hirshfeld_moments_muB": [0.0, 0.0, 0.1, -0.2, 0.2], "moment_of_the_cell_muB": 0.0, "highest_filled_and_lowest_empty_level_on_the_mesh_from_the_vacuum_eV": [-3.71, -2.79], "distance_to_its_periodic_image_ang": 9.6, "atoms_from_its_middle_ang": ["Mo -1.48 0.14 -0.67", "Mo 0.57 0.30 1.37", "Mo 1.33 -0.51 -0.54", "Mo -0.51 -1.70 0.35", "Mo 0.09 1.78 -0.51"], "nearest_slab_atoms_ang": ["O -3.02 0.40 -2.52", "Cl 0.02 2.77 1.78", "Si 0.59 1.04 -2.85", "O 1.47 -0.42 -3.05", "Cl -1.08 -4.25 -0.62", "Cl 3.91 -1.67 -1.05", "Cl 0.51 4.97 -0.74", "O 0.62 -2.90 -2.65", "Si -2.19 1.26 -3.69", "O -0.72 0.69 -3.89"]}}, "lone_adatom": {"binding_against_the_free_atom_eV": {"r²SCAN+rVV10": 0.24, "PBEsol": 0.11, "rev-vdW-DF2": 0.24}, "in_r²SCAN+rVV10": {"each_atom's_nearest_in_the_slab_ang": ["Cl 3.55"], "heights_over_the_clean_slab's_highest_atom_but_H_ang": [1.04], "largest_move_of_a_slab_atom_but_H_ang": 0.08, "bader_charge_e": 0.09, "atoms'_Hirshfeld_moments_muB": [5.7], "moment_of_the_cell_muB": 6.0, "highest_filled_and_lowest_empty_level_on_the_mesh_from_the_vacuum_eV": [-4.47, -1.97]}}, "free_atom's_unpaired_electrons": {"r²SCAN+rVV10": 6.0, "PBEsol": 6.0, "rev-vdW-DF2": 6.0, "HSE06+D3(BJ)": 6.0}, "bulk_metal_cohesive_energy_eV": {"r²SCAN+rVV10": 5.99, "PBEsol": 7.12, "rev-vdW-DF2": 6.76}, "clean_slab_in_r²SCAN+rVV10": {"band_edges_from_the_vacuum_on_a_2x2_mesh_through_Gamma_eV": [-8.56, -1.8]}, "other_runs": "Those of the lone adatom, the clean slab and the other references are in this pair's record of two atoms, and each smaller cluster's in its own.", "notes_on_the_results": {"doubts": ["With 1, 2, 3, 4 and 5 Mo a reacted structure lies lower in r²SCAN+rVV10, so the intact ones that the energies use are only metastable."]}, "run_times": ["relaxations with a learned potential, and not DFT, 4 runs (109 atoms): 3 to 25 s each on one shared H100.", "search for a cluster's structures on the learned potential PET-MAD-S v1.6.0 (109 atoms): 1,060 s on 8 vCPUs (AMD EPYC).", "search for a cluster's structures on the learned potential PET-OMat-S v1.0.0 (109 atoms): 668 s on 8 vCPUs (AMD EPYC).", "r²SCAN+rVV10 points of a first look at a cluster (first steps chosen on PET-MAD-S v1.6.0, corrected to them), in the DFT code, 5 runs (109 atoms): 611 to 1,228 s each on 8 vCPUs (AMD EPYC, AMD EPYC 9755, Intel Xeon).", "r²SCAN+rVV10 points of a first look at a cluster (first steps chosen on PET-OMat-S v1.0.0, corrected to them), in the DFT code, 7 runs (109 atoms): 390 to 1,276 s each on 8 vCPUs (AMD EPYC 9755, Intel Xeon).", "r²SCAN+rVV10 points of a first look at a cluster, in the DFT code, 10 runs (109 atoms): 508 to 1,272 s each on 8 vCPUs (AMD EPYC 9755, Intel Xeon).", "r²SCAN+rVV10 points that relax a cluster (first steps chosen on PET-MAD-S v1.6.0, corrected to them), in the DFT code (109 atoms): 2,004 s on 8 vCPUs (Intel Xeon).", "r²SCAN+rVV10 points that relax a cluster, in the DFT code, 5 runs (109 atoms): 348 to 2,071 s each on 8 vCPUs (AMD EPYC, AMD EPYC 9755, Intel Xeon).", "r²SCAN+rVV10 points that relax a cluster (first steps chosen on PET-OMat-S v1.0.0, corrected to them), in the DFT code, 4 runs (109 atoms): 1,513 to 3,777 s each on 8 vCPUs (AMD EPYC 9755, Intel Xeon).", "r²SCAN+rVV10 points that relax a cluster, with the search for lower states, in the DFT code, 3 runs (109 atoms): 708 to 1,799 s each on 16 vCPUs (Intel Xeon, Intel Xeon 6975P-C).", "PBEsol points that relax a cluster, with the search for lower states, in the DFT code (109 atoms): 424 s on 16 vCPUs (Intel Xeon 6975P-C).", "rev-vdW-DF2 points that relax a cluster, with the search for lower states, in the DFT code (109 atoms): 372 s on 16 vCPUs (Intel Xeon 6975P-C).", "r²SCAN+rVV10 single points of a cluster lifted off its slab, with the search for lower states, in the DFT code (5 atoms): 682 s on 8 vCPUs (Intel Xeon)."]}